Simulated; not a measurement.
{"formula": "BiSbO3", "space_group": "Pnnm", "property": "phonon spectrum", "method": {"name": "harmonic phonons by finite displacements in r²SCAN+rVV10", "program": "The DFT code for the forces and phonopy 4.13 for the interpolation, with our own scripts for the force constants and sums", "known_error": "In our tests of r²SCAN on insulators without moments, the highest optical frequency at Γ, without any longitudinal shift, was typically 1.3% from the measured one (91 crystals) and the entropy at 298 K 1.2% (62), with nine in ten within about 6 and 4%, but one soft polar mode was 30% too low."}, "notes": ["The force constants are from frozen waves at 12 distinct wavevectors, on a superlattice that is at least 11 Å across.", "The LO–TO splitting is from Born charges and ε∞ found by perturbation theory with r²SCAN.", "The optical frequencies at Γ are without the shift of the longitudinal modes.", "The sums over the modes are given whether or not the crystal survives to each temperature, and leave out anharmonicity and thermal expansion.", "An instability between the calculated wavevectors could be missed, as could a weak one to a uniform strain.", "The Debye temperature is that of a Debye spectrum with the same mean frequency, and can lie far from the usual one, which rests on the sound waves.", "The dispersion's lines are in the reciprocal axes of the conventional cell, and run from Γ up to the wave that doubles the primitive cell. A point with * is interpolated, which is least sure for the lowest branches, and can make a real mode imaginary. At ζ = 0 the longitudinal modes have their shift for that direction.", "Wavevectors q are in the reciprocal axes of the conventional cell.", "The vibrations are calculated without spin–orbit coupling, which can shift them with such heavy atoms.", "The remaining notes are on the crystal's structure and ground state.", "Without spin–orbit coupling, a wide gap in r²SCAN+rVV10 of an oxide of Bi is typically within about 10% of the measured edge of absorption.", "With spin–orbit coupling a gap in r²SCAN+rVV10 is usually too narrow, so it needn't be nearer the real one than the gap without."], "caution": "Some of these results are doubtful; see the notes after them.", "structure": {"cell": {"a": 5.78, "b": 14.2, "c": 4.263}, "sites": [["Bi", "4g", 0.237, 0.0923, 0], ["Sb", "4g", 0.1883, 0.3554, 0], ["O", "4g", 0.0896, 0.2257, 0], ["O", "4g", 0.1383, 0.5984, 0], ["O", "4g", 0.4032, 0.8751, 0]], "relaxed_in": "r²SCAN+rVV10", "starting_structure": "a guess, made by putting other elements into another crystal's structure, and relaxing or resizing it with learned potentials"}, "values": {"has_imaginary_modes": null, "highest_frequency_cm-1": 827, "optical_frequencies_at_gamma_cm-1": [14, 37, 37, 40, 42, 43, 50, 59, 60, 61, 62, 68, 72, 107, 108, 116, 122, 132, 161, 162, 162, 179, 182, 182, 186, 187, 188, 196, 200, 209, 209, 211, 213, 216, 237, 251, 260, 365, 366, 380, 386, 503, 504, 516, 519, 552, 553, 554, 555, 572, 572, 581, 582, 716, 726, 742, 825], "highest_longitudinal_frequency_at_gamma_cm-1": 827, "frequencies_at_zone_boundary_cm-1": {"q = (0, 1/2, 0)": [9, 9, 20, 20, 30, 30, 40, 40, 54, 54, 54, 54, 66, 66, 67, 67, 109, 109, 116, 116, 148, 148, 161, 161, 183, 183, 184, 184, 189, 189, 197, 197, 209, 209, 214, 214, 239, 239, 256, 256, 365, 365, 386, 386, 503, 503, 517, 517, 553, 553, 554, 554, 572, 572, 586, 586, 721, 721, 826, 826], "q = (1/2, 0, 0)": [32, 32, 33, 33, 40, 40, 48, 48, 54, 54, 57, 57, 60, 60, 66, 66, 106, 106, 122, 122, 143, 143, 176, 176, 177, 177, 180, 180, 185, 185, 196, 196, 213, 213, 214, 214, 231, 231, 249, 249, 375, 375, 381, 381, 523, 523, 537, 537, 552, 552, 553, 553, 585, 585, 603, 603, 727, 727, 754, 754], "q = (1/2, 1/2, 0)": [34, 34, 36, 36, 40, 40, 42, 42, 54, 54, 60, 60, 61, 61, 63, 63, 111, 111, 114, 114, 147, 147, 176, 176, 177, 177, 181, 181, 183, 183, 196, 196, 213, 213, 214, 214, 233, 233, 248, 248, 376, 376, 380, 380, 525, 525, 534, 534, 552, 552, 553, 553, 586, 586, 599, 599, 739, 739, 745, 745], "q = (1/2, 1/2, 1/2)": [41, 41, 47, 47, 78, 78, 81, 81, 88, 88, 90, 90, 95, 95, 99, 99, 141, 141, 150, 150, 172, 172, 178, 178, 179, 179, 198, 198, 216, 216, 231, 231, 269, 269, 272, 272, 372, 372, 374, 374, 419, 419, 421, 421, 423, 423, 425, 425, 564, 564, 565, 565, 601, 601, 609, 609, 731, 731, 732, 732], "q = (1/2, 0, 1/2)": [43, 43, 48, 48, 77, 77, 82, 82, 90, 90, 91, 91, 95, 95, 101, 101, 140, 140, 146, 146, 176, 176, 176, 176, 178, 178, 198, 198, 214, 214, 233, 233, 270, 270, 271, 271, 372, 372, 374, 374, 419, 419, 421, 421, 423, 423, 425, 425, 564, 564, 565, 565, 602, 602, 608, 608, 731, 731, 732, 732], "q = (0, 0, 1/2)": [54, 54, 58, 58, 77, 77, 83, 83, 85, 85, 94, 94, 116, 116, 119, 119, 141, 141, 157, 157, 162, 162, 173, 173, 176, 176, 195, 195, 204, 204, 225, 225, 279, 279, 281, 281, 367, 367, 369, 369, 419, 419, 420, 420, 426, 426, 431, 431, 562, 562, 564, 564, 597, 597, 612, 612, 727, 727, 737, 737], "q = (0, 1/2, 1/2)": [55, 55, 59, 59, 74, 74, 78, 78, 91, 91, 93, 93, 112, 112, 123, 123, 144, 144, 147, 147, 169, 169, 173, 173, 176, 176, 194, 194, 210, 210, 222, 222, 279, 279, 282, 282, 367, 367, 369, 369, 419, 419, 420, 420, 426, 426, 431, 431, 563, 563, 563, 563, 597, 597, 612, 612, 729, 729, 735, 735]}, "dispersion_cm-1": {"(ζ, 0, 0)": {"ζ = 0": [0, 0, 0, 14, 37, 37, 40, 42, 43, 50, 59, 60, 61, 62, 68, 79, 107, 108, 118, 122, 133, 161, 161, 162, 179, 182, 182, 186, 187, 187, 196, 200, 209, 209, 211, 213, 216, 237, 251, 261, 365, 380, 383, 386, 504, 516, 519, 545, 552, 553, 554, 555, 572, 581, 582, 619, 716, 727, 742, 825], "ζ = 1/4*": [19, 26, 27, 30, 32, 37, 43, 44, 50, 55, 57, 59, 60, 62, 66, 72, 105, 109, 121, 122, 135, 154, 166, 167, 179, 182, 182, 184, 185, 187, 195, 198, 210, 211, 214, 216, 219, 240, 243, 257, 370, 379, 382, 383, 517, 519, 527, 542, 552, 552, 554, 554, 577, 583, 590, 614, 719, 734, 737, 793], "ζ = 1/2": [32, 32, 33, 33, 40, 40, 48, 48, 54, 54, 57, 57, 60, 60, 66, 66, 106, 106, 122, 122, 143, 143, 176, 176, 177, 177, 180, 180, 185, 185, 196, 196, 213, 213, 214, 214, 231, 231, 249, 249, 375, 375, 381, 381, 523, 523, 537, 537, 552, 552, 553, 553, 585, 585, 603, 603, 727, 727, 754, 754]}, "(0, ζ, 0)": {"ζ = 0": [0, 0, 0, 14, 37, 37, 40, 42, 43, 50, 59, 60, 61, 62, 68, 72, 107, 109, 116, 122, 132, 161, 162, 162, 179, 182, 186, 187, 187, 187, 196, 200, 209, 209, 213, 216, 237, 243, 251, 260, 365, 366, 386, 386, 503, 504, 516, 519, 552, 553, 554, 555, 572, 572, 582, 591, 716, 726, 825, 827], "ζ = 1/4*": [4, 10, 12, 16, 30, 38, 39, 42, 47, 51, 58, 59, 61, 64, 68, 70, 107, 111, 113, 120, 138, 158, 161, 162, 180, 183, 185, 186, 187, 189, 196, 199, 209, 209, 214, 215, 237, 241, 253, 259, 365, 366, 386, 386, 503, 504, 516, 519, 552, 553, 554, 555, 572, 572, 583, 589, 717, 725, 825, 827], "ζ = 1/2": [9, 9, 20, 20, 30, 30, 40, 40, 54, 54, 54, 54, 66, 66, 67, 67, 109, 109, 116, 116, 148, 148, 161, 161, 183, 183, 184, 184, 189, 189, 197, 197, 209, 209, 214, 214, 239, 239, 256, 256, 365, 365, 386, 386, 503, 503, 517, 517, 553, 553, 554, 554, 572, 572, 586, 586, 721, 721, 826, 826]}, "(0, 0, ζ)": {"ζ = 0": [0, 0, 0, 14, 37, 37, 40, 42, 43, 50, 59, 60, 61, 62, 72, 94, 107, 108, 116, 122, 132, 161, 161, 179, 182, 182, 186, 187, 187, 196, 199, 200, 209, 209, 211, 213, 237, 251, 260, 365, 366, 380, 386, 503, 504, 516, 517, 519, 552, 553, 554, 572, 572, 579, 581, 582, 716, 726, 742, 825], "ζ = 1/4": [30, 39, 42, 53, 53, 61, 65, 70, 75, 78, 80, 87, 106, 107, 114, 117, 120, 121, 125, 133, 133, 146, 162, 169, 178, 181, 188, 194, 197, 207, 208, 231, 254, 256, 265, 270, 360, 365, 374, 375, 386, 403, 420, 436, 443, 446, 449, 491, 536, 540, 554, 581, 586, 597, 608, 610, 721, 726, 735, 778], "ζ = 1/2": [54, 54, 58, 58, 77, 77, 83, 83, 85, 85, 94, 94, 116, 116, 119, 119, 141, 141, 157, 157, 162, 162, 173, 173, 176, 176, 195, 195, 204, 204, 225, 225, 279, 279, 281, 281, 367, 367, 369, 369, 419, 419, 420, 420, 426, 426, 431, 431, 562, 562, 564, 564, 597, 597, 612, 612, 727, 727, 737, 737]}}, "density_of_states": {"bin_width_cm-1": 50, "percent_of_modes": [7, 16, 12, 14, 8, 5, 1, 7, 6, 2, 4, 7, 4, 0, 5, 1, 0]}, "mean_frequency_cm-1": 287, "mean_frequency_by_element_cm-1": {"Bi": 115, "Sb": 157, "O": 388}, "debye_temperature_of_the_mean_frequency_K": 551, "widest_gap_cm-1": 94, "branch_groups": [{"branches": 56, "range_cm-1": [0, 622], "kinetic_energy_percent": {"O": 58, "Bi": 21, "Sb": 21}}, {"branches": 4, "range_cm-1": [716, 827], "kinetic_energy_percent": {"O": 94}}], "zero_point_energy_meV_per_atom": 53.4, "vibrational_free_energy_meV_per_atom": {"50 K": 53, "100 K": 49, "200 K": 33, "298 K": 8, "600 K": -105, "1000 K": -312}, "vibrational_entropy_J_per_K_mol_atoms": {"50 K": 4.1, "100 K": 10.2, "200 K": 20.2, "298 K": 27.8, "600 K": 43.3, "1000 K": 55.6}, "isochoric_heat_capacity_J_per_K_mol_atoms": {"50 K": 6.2, "100 K": 11.5, "200 K": 17.4, "298 K": 20.4, "600 K": 23.5, "1000 K": 24.4}, "isochoric_specific_heat_at_298_K_J_per_g_K": 0.27, "mean_on_site_force_constant_N_per_m": {"Bi": 269, "Sb": 301, "O": 181}, "rms_displacement_along_one_axis_at_298_K_Å": null, "rms_displacement_along_one_axis_at_0_K_Å": null, "rms_displacement_by_axis_at_298_K_Å": null}, "ground_state": {"method": "r²SCAN+rVV10", "program": "dft", "energy_above_hull_meV_per_atom": 89, "magnetic_order": "none"}, "notes_on_the_results": {"notes": ["The mode of 9 cm⁻¹ at q = (0, 1/2, 0) is within the calculation's noise of zero, and so might be imaginary.", "The zone's boundary is listed only where a wave doubles the cell. The softest mode there has 59% of its kinetic energy on Bi, 27% on Sb and 14% on O, and moves the atoms mostly along c.", "A mode at Γ or on the zone's boundary is too soft, beside the calculation's noise, to be sure of its frequency or that it's real, so the displacements are unsettled and may be far off, and the sums at 50 to 200 K are less sure than the rest.", "The remaining notes are on the crystal's structure and ground state.", "The crystal's relaxation began in space group P2_1/c with 20 atoms in the primitive cell, and ended within 0.03 Å of the higher symmetry of space group Pnnm.", "Learned potentials relaxed some other structures of this formula and put them higher, and DFT didn't calculate them, so one may still be lower."]}, "run_times": {"this_property": ["r²SCAN+rVV10 single point (20 atoms, 64 k-points): 40 s on 4 vCPUs (Intel Xeon).", "r²SCAN+rVV10 single point, 116 runs: from 8 s (20 atoms, 64 k-points) to 3.7 min (80 atoms, 16 k-points) on 16 vCPUs, summing to 2.3 h.", "r²SCAN DFPT permittivity and Born charges with their ground state (20 atoms, 24 k-points, 70-point k-mesh for the density and further k-points of its own for the field's response): 1.8 min on 16 vCPUs (Intel Xeon).", "phonopy, phonon spectrum and thermal properties from given force constants (20 atoms): 4 s on 4 vCPUs (AMD EPYC).", "phonopy, phonon density of states from given force constants (20 atoms): 2 s on 4 vCPUs (AMD EPYC).", "phonopy, phonon dispersion from given force constants (20 atoms): 1 s on 4 vCPUs (AMD EPYC).", "Together these used 38 vCPU-hours."]}}